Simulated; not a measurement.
{"material": "I-4 ZnAl₂Se₄(001) on Pnma Ca₂Sn(001)", "family": "junctions of semiconductors and insulators", "design": {"substrate": "Ca2Sn", "film": "ZnAl2Se4", "fit": 1}, "method": "One abrupt interface between two stoichiometric slabs in vacuum, at 0 K, with the film strained to the substrate. Indices are on the axes of each space group's standard setting. Each crystal was relaxed beforehand in r²SCAN+rVV10 in VASP. The learned potential PET-MAD ranked its faces and endings, and with D3 chose the arrangement, and but for magnetic metals and some other magnets set the film's thinning and inner displacements and each slab's far face, which DFT holds as they are. r²SCAN+rVV10 in our DFT code (PAW, 480 eV, dipole correction) relaxed up to 6 Å on each side of the interface, and the same atoms of each slab alone, for up to three pairs of endings. The values are those of the pair with the highest work of separation less the cost of its two cuts, which is the potential's less what the bare slabs gain in DFT. Band edges are those of the unstrained bulk crystals in HSE06, plus any spin–orbit shift from r²SCAN in VASP, lined up by the atoms' potentials in each slab's middle, and followed to the interface along any field there.", "check_against_measurements": {"summary": "The valence offsets were compared with published measurements on 103 pairs, whatever face was measured, and the conduction offsets on 40, many of them derived from measured gaps. They were 0.91 and 0.93 eV off (root mean square). Half of the valence offsets were within 0.38 eV, but 19 missed by over 1 eV, and the worst by 3.9 eV. Sorted afterwards, those with a face that is said to be made neutral by a partly filled plane, or with a warning of a field, did no better than predicting no change, and those with a gap of over 6 eV were about 1.2 eV off. The work and the dipole are unchecked. About a fifth of the library was added after this comparison: most of its magnets, ordered alloys and semimetals, every crystal of over 24 atoms, and those with Pr, Nd or a noble gas.", "properties": {"valence offset": {"bar": "missed, with a mean error in a change of 0.92 eV, against a bar of 0.35 and 1.76 for predicting no change", "least_change_taken_as_resolved": "0.95 eV"}, "conduction offset": {"bar": "missed, with a mean error in a change of 0.70 eV, against a bar of 0.35 and 1.42 for predicting no change", "least_change_taken_as_resolved": "0.95 eV"}}}, "known_limit": "Our DFT code often warns that a k-mesh, which is shifted off Γ, lacks the crystal's symmetry. For 107 bulk crystals with that warning, the HSE06 gaps were within 0.1 eV of VASP's. Its effect on the slabs is untested.", "warnings": ["Nothing tests how far the two crystals would react in time, or whether this interface could be grown. Other faces, endings or oxygen contents can give very different values."], "caution": "Some of these results are doubtful; see the notes after them.", "substrate": {"formula": "Ca2Sn", "space_group": "Pnma", "lattice_lengths_A": [7.907, 5.04, 9.531], "face": "(001)", "cells_in_the_ending": 1, "outer_planes_before_relaxing": "Ca, Sn at 0.7 Å, Ca at 1.1 Å, Ca at 2.4 Å", "on_the_relaxed_bare_face": "each element's outermost atom lies at a depth of 0.0 Å for Ca and 0.5 Å for Sn", "hse06_gap_eV": 0.38, "r2scan_rvv10_gap_without_spin_orbit_coupling_eV": 0.31, "spin_orbit_coupling_included": true, "bare_ionisation_energy_eV": 2.77, "bare_electron_affinity_eV": 2.39}, "film": {"formula": "ZnAl2Se4", "space_group": "I-4", "lattice_lengths_A": [5.543, 5.543, 10.852], "face": "(001)", "cells_in_the_ending": 2, "outer_planes_before_relaxing": "Al, Se₄ at 1.3 Å, Zn₂Al₂ at 2.7 Å", "on_the_relaxed_bare_face": "each element's outermost atom lies at a depth of 0.0 Å for Se, 0.8 Å for Al and 1.0 Å for Zn", "note": "The lattice lengths are the unstrained crystal's, and the bare levels the strained film's.", "hse06_gap_eV": 3.23, "r2scan_rvv10_gap_without_spin_orbit_coupling_eV": 2.89, "spin_orbit_coupling_included": true, "bare_ionisation_energy_eV": 6.99, "bare_electron_affinity_eV": 3.76}, "fit": "4 cells of ZnAl₂Se₄(001) on 3 of Ca₂Sn(001), with [1-10] along [100], in 119.6 Å² and 202 atoms; the film is strained by +0.9% and −3.5% in the plane and +1.4% along its normal", "values": {"valence_offset_eV": -2.34, "conduction_offset_eV": 0.51, "work_of_separation_J_per_m2": 1.11, "shortest_distance_across_A": 2.51, "interface_dipole_eV": 1.88, "alignment": "straddling (type I), with the lower conduction edge in Ca₂Sn and the higher valence edge in Ca₂Sn"}, "standard_errors": {}, "definitions": {"valence_offset_eV": "The film's valence edge less the substrate's.", "conduction_offset_eV": "The film's conduction edge less the substrate's.", "work_of_separation_J_per_m2": "The energy to part the interface into two relaxed slabs, with the film still strained.", "shortest_distance_across_A": "The shortest distance between an atom of the substrate and one of the film.", "interface_dipole_eV": "How far joining raises the film's levels against the substrate's, from where a common vacuum level puts them."}, "search": ["the learned potential PET-MAD, with D3's dispersion, relaxed 32 placings, and has a work of separation of 1.21 J/m² for this one", "Ca₂Sn ends, before relaxing and in one cell of its face, in Ca, Sn at 0.7 Å, Ca at 1.1 Å, Ca at 2.4 Å", "ZnAl₂Se₄(001) is made neutral by a partly filled outer plane, and ends, before relaxing and in 2 cells of its face, in Al, Se₄ at 1.3 Å, Zn₂Al₂ at 2.7 Å"], "other_endings": [], "bonding": "shortest distance across 2.51 Å (Al–Sn, the film's atom first); contacts within 1.17 times their covalent radii and 0.7 Å of both atoms' shortest: Al–Sn 2.5 per nm² at 2.51–2.89 Å, Se–Ca 7.5 per nm² at 2.81–3.16 Å, Al–Ca 1.7 per nm² at 3.08–3.22 Å", "structure": {"cell_A": [[0.0, 7.907, 0.0], [-15.121, 0.0, 0.0], [0.0, 0.0, 57.6]], "symbols": "Ca Sn Ca Ca Sn Ca Ca Sn Ca Ca Sn Ca Ca Sn Ca Ca Sn Ca Ca Sn Ca Ca Sn Ca Ca Sn Ca Ca Sn Ca Ca Sn Ca Ca Sn Ca Ca Sn Ca Ca Sn Ca Ca Sn Ca Ca Sn Ca Ca Sn Ca Ca Sn Ca Ca Sn Ca Ca Sn Ca Ca Sn Ca Ca Sn Ca Ca Sn Ca Ca Sn Ca Ca Sn Ca Ca Sn Ca Ca Sn Ca Ca Sn Ca Ca Sn Ca Ca Sn Ca Al Se Se Se Se Zn Al Zn Al Se Se Se Se Al Al Se Se Se Se Zn Al Zn Al Se Se Se Se Al Al Se Se Se Se Zn Al Zn Al Se Se Se Se Al Al Se Se Se Se Zn Al Zn Al Se Se Se Se Al Al Se Se Se Se Zn Al Zn Al Se Se Se Se Al Al Se Se Se Se Zn Al Zn Al Se Se Se Se Al Al Se Se Se Se Zn Al Zn Al Se Se Se Se Al Al Se Se Se Se Zn Al Zn Al Se Se Se Se Al", "substrate_atoms": 90, "positions_from_the_learned_potential_A": [[-6.3, 3.78, 6.8], [-8.82, 2.05, 7.36], [-8.83, 6.81, 7.49], [-6.3, 1.15, 8.96], [-6.31, 5.93, 9.26], [-8.82, 3.79, 10.04], [-8.82, 7.76, 11.25], [-6.3, 1.98, 12.0], [-6.3, 5.2, 12.36], [-8.82, 2.71, 13.71], [-8.82, 5.93, 14.08], [-6.3, 0.18, 14.79], [-6.3, 4.13, 16.05], [-8.82, 1.97, 16.76], [-8.82, 6.67, 17.13], [-6.3, 1.24, 18.48], [-6.3, 5.93, 18.84], [-8.82, 3.77, 19.55], [-8.82, 7.73, 20.82], [-6.3, 1.98, 21.53], [-6.3, 5.2, 21.89], [-8.82, 2.71, 23.24], [-8.82, 5.93, 23.61], [-6.3, 0.13, 24.43], [-6.3, 4.07, 25.47], [-8.86, 2.04, 26.39], [-8.95, 6.75, 26.67], [-6.27, 1.3, 28.06], [-6.29, 5.86, 27.94], [-8.93, 4.06, 29.32], [-1.26, 3.78, 6.8], [-3.78, 2.05, 7.36], [-3.79, 6.81, 7.49], [-1.26, 1.15, 8.96], [-1.27, 5.93, 9.26], [-3.78, 3.79, 10.04], [-3.78, 7.76, 11.25], [-1.26, 1.98, 12.0], [-1.26, 5.2, 12.36], [-3.78, 2.71, 13.71], [-3.78, 5.93, 14.08], [-1.26, 0.18, 14.79], [-1.26, 4.13, 16.05], [-3.78, 1.97, 16.76], [-3.78, 6.67, 17.13], [-1.26, 1.24, 18.48], [-1.26, 5.93, 18.84], [-3.78, 3.77, 19.55], [-3.78, 7.73, 20.82], [-1.26, 1.98, 21.53], [-1.26, 5.2, 21.89], [-3.78, 2.71, 23.24], [-3.78, 5.93, 23.61], [-1.23, 0.19, 24.41], [-1.18, 4.04, 25.6], [-3.73, 2.05, 26.38], [-3.64, 6.74, 26.64], [-1.34, 1.11, 28.36], [-1.08, 5.88, 28.16], [-3.65, 4.1, 29.35], [-11.34, 3.78, 6.8], [-13.86, 2.05, 7.36], [-13.87, 6.81, 7.49], [-11.34, 1.15, 8.96], [-11.35, 5.93, 9.26], [-13.86, 3.79, 10.04], [-13.86, 7.76, 11.25], [-11.34, 1.98, 12.0], [-11.34, 5.2, 12.36], [-13.86, 2.71, 13.71], [-13.86, 5.93, 14.08], [-11.34, 0.18, 14.79], [-11.34, 4.13, 16.05], [-13.86, 1.97, 16.76], [-13.86, 6.67, 17.13], [-11.34, 1.24, 18.48], [-11.34, 5.93, 18.84], [-13.86, 3.77, 19.55], [-13.86, 7.73, 20.82], [-11.34, 1.98, 21.53], [-11.34, 5.2, 21.89], [-13.86, 2.71, 23.24], [-13.86, 5.93, 23.61], [-11.36, 0.19, 24.42], [-11.41, 4.03, 25.61], [-13.87, 1.94, 26.31], [-13.86, 6.74, 26.47], [-11.31, 1.11, 28.41], [-11.52, 5.86, 28.17], [-13.86, 3.74, 28.94], [-2.48, 3.48, 49.26], [-12.0, 3.54, 50.46], [-4.41, 7.37, 50.8], [-0.56, 7.48, 50.8], [-0.52, 3.41, 50.47], [-4.54, 1.26, 49.31], [-12.13, 5.66, 49.28], [-0.4, 5.69, 49.31], [-0.38, 1.29, 49.28], [-13.82, 5.59, 47.59], [-2.55, 5.48, 47.82], [-2.4, 1.47, 47.83], [-13.81, 1.37, 47.6], [-2.48, 7.43, 46.34], [-13.82, 3.48, 46.45], [-12.01, 7.47, 45.1], [-4.28, 3.43, 45.1], [-0.67, 3.52, 45.1], [-0.5, 7.39, 45.1], [-11.92, 5.45, 43.69], [-4.36, 1.5, 43.67], [-0.58, 1.5, 43.69], [-0.58, 5.45, 43.67], [-13.79, 1.57, 42.19], [-2.5, 1.43, 42.19], [-2.45, 5.52, 42.19], [-13.84, 5.39, 42.19], [-2.47, 3.48, 40.94], [-13.82, 7.43, 40.94], [-12.01, 3.52, 39.6], [-4.28, 7.39, 39.6], [-0.67, 7.47, 39.6], [-0.5, 3.43, 39.6], [-11.92, 1.5, 38.19], [-11.93, 5.45, 38.17], [-0.58, 5.45, 38.19], [-0.58, 1.5, 38.17], [-13.79, 5.52, 36.69], [-2.5, 5.39, 36.69], [-2.45, 1.57, 36.69], [-13.84, 1.43, 36.69], [-2.44, 7.45, 35.46], [-13.82, 3.47, 35.43], [-12.01, 7.55, 34.03], [-4.25, 3.29, 34.16], [-0.67, 3.47, 34.03], [-0.48, 7.47, 34.05], [-4.18, 5.42, 33.01], [-11.9, 1.51, 32.49], [-0.64, 1.51, 32.53], [-0.7, 5.48, 32.72], [-13.78, 1.31, 30.84], [-2.56, 1.76, 31.0], [-2.55, 5.75, 31.34], [-13.83, 5.31, 31.38], [-13.85, 6.91, 29.55], [-10.04, 3.48, 49.26], [-4.44, 3.54, 50.46], [-11.97, 7.37, 50.8], [-8.12, 7.48, 50.8], [-8.08, 3.41, 50.47], [-12.1, 1.26, 49.31], [-4.57, 5.66, 49.28], [-7.96, 5.69, 49.31], [-7.94, 1.29, 49.28], [-6.26, 5.59, 47.59], [-10.11, 5.48, 47.82], [-9.96, 1.47, 47.83], [-6.25, 1.37, 47.6], [-10.04, 7.43, 46.34], [-6.26, 3.48, 46.45], [-4.45, 7.47, 45.1], [-11.84, 3.43, 45.1], [-8.23, 3.52, 45.1], [-8.06, 7.39, 45.1], [-4.36, 5.45, 43.69], [-11.93, 1.5, 43.67], [-8.14, 1.5, 43.69], [-8.14, 5.45, 43.67], [-6.23, 1.57, 42.19], [-10.06, 1.43, 42.19], [-10.01, 5.52, 42.19], [-6.28, 5.39, 42.19], [-10.04, 3.48, 40.94], [-6.26, 7.43, 40.94], [-4.45, 3.52, 39.6], [-11.84, 7.39, 39.6], [-8.23, 7.47, 39.6], [-8.06, 3.43, 39.6], [-4.36, 1.5, 38.19], [-4.36, 5.45, 38.17], [-8.14, 5.45, 38.19], [-8.14, 1.5, 38.17], [-6.23, 5.52, 36.69], [-10.06, 5.39, 36.69], [-10.01, 1.57, 36.69], [-6.28, 1.43, 36.69], [-10.06, 7.45, 35.46], [-6.26, 3.45, 35.47], [-4.48, 7.52, 34.18], [-11.87, 3.39, 34.0], [-8.29, 3.4, 34.2], [-8.01, 7.44, 34.21], [-11.78, 5.49, 32.72], [-4.28, 1.43, 32.62], [-8.29, 1.43, 32.69], [-8.24, 5.42, 32.95], [-6.27, 1.25, 31.12], [-10.04, 1.74, 31.0], [-9.85, 5.77, 31.33], [-6.24, 5.0, 31.66], [-6.34, 6.87, 30.26]], "relaxed_positions_A": [[-6.3, 3.78, 6.8], [-8.82, 2.05, 7.36], [-8.83, 6.81, 7.49], [-6.3, 1.15, 8.96], [-6.31, 5.93, 9.26], [-8.82, 3.79, 10.04], [-8.82, 7.76, 11.25], [-6.3, 1.98, 12.0], [-6.3, 5.2, 12.36], [-8.82, 2.71, 13.71], [-8.82, 5.93, 14.08], [-6.3, 0.18, 14.79], [-6.3, 4.13, 16.05], [-8.82, 1.97, 16.76], [-8.82, 6.67, 17.13], [-6.3, 1.24, 18.48], [-6.3, 5.93, 18.84], [-8.82, 3.77, 19.55], [-8.82, 7.73, 20.82], [-6.3, 1.98, 21.53], [-6.3, 5.2, 21.89], [-8.82, 2.71, 23.24], [-8.82, 5.93, 23.61], [-6.3, 0.13, 24.38], [-6.31, 4.1, 25.45], [-8.88, 2.08, 26.41], [-8.97, 6.78, 26.64], [-6.28, 1.35, 28.04], [-6.29, 5.91, 27.93], [-8.99, 4.09, 29.29], [-1.26, 3.78, 6.8], [-3.78, 2.05, 7.36], [-3.79, 6.81, 7.49], [-1.26, 1.15, 8.96], [-1.27, 5.93, 9.26], [-3.78, 3.79, 10.04], [-3.78, 7.76, 11.25], [-1.26, 1.98, 12.0], [-1.26, 5.2, 12.36], [-3.78, 2.71, 13.71], [-3.78, 5.93, 14.08], [-1.26, 0.18, 14.79], [-1.26, 4.13, 16.05], [-3.78, 1.97, 16.76], [-3.78, 6.67, 17.13], [-1.26, 1.24, 18.48], [-1.26, 5.93, 18.84], [-3.78, 3.77, 19.55], [-3.78, 7.73, 20.82], [-1.26, 1.98, 21.53], [-1.26, 5.2, 21.89], [-3.78, 2.71, 23.24], [-3.78, 5.93, 23.61], [-1.23, 0.19, 24.35], [-1.18, 4.07, 25.58], [-3.72, 2.09, 26.39], [-3.64, 6.77, 26.63], [-1.34, 1.11, 28.32], [-1.07, 5.89, 28.18], [-3.59, 4.12, 29.32], [-11.34, 3.78, 6.8], [-13.86, 2.05, 7.36], [-13.87, 6.81, 7.49], [-11.34, 1.15, 8.96], [-11.35, 5.93, 9.26], [-13.86, 3.79, 10.04], [-13.86, 7.76, 11.25], [-11.34, 1.98, 12.0], [-11.34, 5.2, 12.36], [-13.86, 2.71, 13.71], [-13.86, 5.93, 14.08], [-11.34, 0.18, 14.79], [-11.34, 4.13, 16.05], [-13.86, 1.97, 16.76], [-13.86, 6.67, 17.13], [-11.34, 1.24, 18.48], [-11.34, 5.93, 18.84], [-13.86, 3.77, 19.55], [-13.86, 7.73, 20.82], [-11.34, 1.98, 21.53], [-11.34, 5.2, 21.89], [-13.86, 2.71, 23.24], [-13.86, 5.93, 23.61], [-11.37, 0.19, 24.35], [-11.42, 4.06, 25.59], [-13.87, 1.95, 26.34], [-13.86, 6.75, 26.46], [-11.29, 1.12, 28.36], [-11.53, 5.88, 28.2], [-13.86, 3.76, 28.92], [-2.48, 3.47, 49.29], [-12.0, 3.53, 50.49], [-4.41, 7.36, 50.83], [-0.56, 7.48, 50.83], [-0.52, 3.41, 50.5], [-4.54, 1.25, 49.34], [-12.13, 5.65, 49.3], [-0.4, 5.68, 49.34], [-0.38, 1.29, 49.31], [-13.82, 5.58, 47.62], [-2.55, 5.47, 47.85], [-2.4, 1.47, 47.85], [-13.82, 1.36, 47.62], [-2.48, 7.42, 46.37], [-13.82, 3.47, 46.48], [-12.02, 7.47, 45.13], [-4.28, 3.43, 45.13], [-0.68, 3.52, 45.13], [-0.5, 7.38, 45.13], [-11.93, 5.45, 43.72], [-4.37, 1.49, 43.7], [-0.58, 1.49, 43.72], [-0.59, 5.45, 43.7], [-13.79, 1.56, 42.22], [-2.5, 1.43, 42.22], [-2.45, 5.51, 42.22], [-13.84, 5.38, 42.22], [-2.48, 3.47, 40.96], [-13.82, 7.43, 40.96], [-12.02, 3.52, 39.63], [-4.28, 7.38, 39.63], [-0.68, 7.47, 39.63], [-0.5, 3.43, 39.63], [-11.93, 1.49, 38.22], [-11.93, 5.45, 38.2], [-0.58, 5.45, 38.22], [-0.59, 1.49, 38.2], [-13.79, 5.51, 36.71], [-2.5, 5.38, 36.72], [-2.45, 1.56, 36.71], [-13.84, 1.43, 36.72], [-2.44, 7.45, 35.45], [-13.82, 3.46, 35.42], [-12.02, 7.56, 34.05], [-4.25, 3.26, 34.18], [-0.68, 3.47, 34.07], [-0.47, 7.47, 34.08], [-4.19, 5.4, 33.02], [-11.9, 1.52, 32.5], [-0.63, 1.51, 32.54], [-0.69, 5.48, 32.72], [-13.79, 1.3, 30.9], [-2.55, 1.77, 31.02], [-2.55, 5.78, 31.36], [-13.83, 5.32, 31.38], [-13.85, 6.92, 29.54], [-10.04, 3.47, 49.29], [-4.44, 3.53, 50.49], [-11.97, 7.36, 50.83], [-8.12, 7.48, 50.83], [-8.08, 3.41, 50.5], [-12.11, 1.25, 49.34], [-4.57, 5.65, 49.3], [-7.97, 5.68, 49.34], [-7.94, 1.29, 49.31], [-6.26, 5.58, 47.62], [-10.12, 5.47, 47.85], [-9.96, 1.47, 47.85], [-6.26, 1.36, 47.62], [-10.04, 7.42, 46.37], [-6.26, 3.47, 46.48], [-4.46, 7.47, 45.13], [-11.84, 3.43, 45.13], [-8.24, 3.52, 45.13], [-8.06, 7.38, 45.13], [-4.36, 5.45, 43.72], [-11.93, 1.49, 43.7], [-8.14, 1.49, 43.72], [-8.15, 5.45, 43.7], [-6.23, 1.56, 42.22], [-10.06, 1.43, 42.22], [-10.01, 5.51, 42.22], [-6.28, 5.38, 42.22], [-10.04, 3.47, 40.96], [-6.26, 7.43, 40.96], [-4.46, 3.52, 39.63], [-11.84, 7.38, 39.63], [-8.24, 7.47, 39.63], [-8.06, 3.43, 39.63], [-4.36, 1.49, 38.22], [-4.37, 5.45, 38.2], [-8.14, 5.45, 38.22], [-8.15, 1.49, 38.2], [-6.23, 5.51, 36.71], [-10.06, 5.38, 36.72], [-10.01, 1.56, 36.71], [-6.28, 1.43, 36.72], [-10.07, 7.45, 35.45], [-6.26, 3.44, 35.47], [-4.48, 7.52, 34.19], [-11.86, 3.39, 34.04], [-8.3, 3.38, 34.22], [-8.01, 7.44, 34.24], [-11.79, 5.48, 32.73], [-4.27, 1.42, 32.61], [-8.29, 1.41, 32.68], [-8.24, 5.41, 32.96], [-6.26, 1.22, 31.13], [-10.05, 1.75, 31.02], [-9.86, 5.78, 31.36], [-6.24, 5.0, 31.67], [-6.33, 6.85, 30.25]], "largest_force_eV_per_A": 0.018}, "notes_on_the_results": {"warnings": ["The slab of ZnAl₂Se₄ carries a field, by which its levels are put 0.14 eV higher at the interface than in its middle. The values are less sure for that.", "Alone, the slab of ZnAl₂Se₄ has states deep in its gap, as a face that isn't fully reconstructed does. Its bare levels, the dipole and the work may therefore be far from a real surface's, and so may the line-up where the crystals hardly bond.", "Alone, the slab of ZnAl₂Se₄ has rearranged, moving an atom of Al by 3.2 Å. Its bare levels are that slab's, and the work is measured against it."]}, "run_times": ["structure search with the learned potential PET-MAD and D3 (202 atoms): 355 s on 16 vCPUs (AMD EPYC).", "r²SCAN+rVV10 potentials and edges of a bulk crystal in our DFT code, 2 runs (7 to 12 atoms): 7 s each on 16 vCPUs (AMD EPYC).", "HSE06 band edges of a bulk crystal in our DFT code, 2 runs (7 to 12 atoms): 12 to 13 s each on 16 vCPUs (AMD EPYC).", "r²SCAN+rVV10 relaxation of a slab in our DFT code, 3 runs (90 to 202 atoms): 158 to 1,663 s each on 16 vCPUs (AMD EPYC, Intel Xeon).", "r²SCAN+rVV10 single point of a slab in our DFT code (202 atoms): 436 s on 60 vCPUs (Intel Xeon).", "r²SCAN+rVV10 single point of a slab in our DFT code, 2 runs (90 to 112 atoms): 131 to 156 s each on 16 vCPUs (AMD EPYC, Intel Xeon)."]}